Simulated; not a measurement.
{"formula": "BaSr2Si3O9", "space_group": "P-1", "property": "lattice thermal conductivity", "of": {"temperature_K": 300}, "method": {"name": "the phonons' Boltzmann equation with three-phonon, four-phonon and isotope scattering, and wave-like tunnelling between branches, on forces from r²SCAN", "program": "The DFT code, phono3py 4.13 and FourPhonon 1.3, with our own scripts for the force constants", "known_error": "In our test of r²SCAN near 300 K on 44 crystals that are bonded in three dimensions, it lay typically 13% above single crystals' measured values and 50% above polycrystals', and one in ten was off by a factor of 2."}, "notes": ["Ba and Sr are ordered here on sites with like surroundings, over which a real sample may mix them at random. The conductivity is the ordered model's. Scattering by disorder is left out, so the disordered alloy's may be several times lower, above all where it mixes unlike masses.", "The conductivity is a mean over directions, for the perfect lattice as it is at 0 K, whether or not that survives to this temperature.", "The force constants were fitted to the forces in 142 randomly displaced supercells, with Born charges found by perturbation theory with r²SCAN.", "The strongest bonds set the cubic forces' share, which says little of a loosely held atom.", "The carriers' medians are weighted by the heat that each mode carries, and that of the free path needn't be the product of the other two. These medians follow whichever modes still carry the heat, so more scattering can raise them.", "Branches are counted from the lowest at each wavevector.", "The phonons' mesh has 245 wavevectors, and a listed mode's share of the heat is that of all its equivalent wavevectors together. The modes nearest Γ also stand for the longer waves that the mesh misses, so their shares, and those of the lowest frequencies, depend on the mesh.", "Tunnelling between branches is in the conductivity, and is left out of the shares of the heat and of the medians.", "An element's sites are numbered in the order in which the structure lists them.", "Wavevectors q are in the reciprocal axes of the conventional cell.", "The remaining notes are on the crystal's structure and ground state.", "The gap in r²SCAN is typically 20 to 30% too narrow, by our tests."], "structure": {"cell": {"a": 6.93, "b": 6.949, "c": 9.882, "alpha": 82.87, "beta": 69.8, "gamma": 77.03}, "sites": [["Ba", "2i", 0.1932, 0.0617, 0.1529], ["Sr", "2i", 0.2548, 0.736, 0.5019], ["Sr", "2i", 0.4307, 0.571, 0.831], ["Si", "2i", 0.013, 0.5597, 0.2025], ["Si", "2i", 0.2233, 0.2293, 0.5238], ["Si", "2i", 0.3415, 0.1058, 0.7853], ["O", "2i", 0.0029, 0.3526, 0.6421], ["O", "2i", 0.109, 0.2431, 0.8734], ["O", "2i", 0.1147, 0.6173, 0.761], ["O", "2i", 0.1532, 0.1209, 0.4207], ["O", "2i", 0.2496, 0.4932, 0.1012], ["O", "2i", 0.3081, 0.0535, 0.6361], ["O", "2i", 0.3824, 0.9149, 0.8875], ["O", "2i", 0.3903, 0.3684, 0.4488], ["O", "2i", 0.4764, 0.7708, 0.2482]], "relaxed_in": "r²SCAN", "starting_structure": "a guess, made by putting other elements into another crystal's structure, and relaxing or resizing it with learned potentials"}, "values": {"conductivity_W_per_m_K": 1.5, "conductivity_by_axis_W_per_m_K": {"a": 1.4, "b": 1.4, "c": 1.5}, "principal_conductivities_W_per_m_K": [1.2, 1.5, 1.7], "isotopically_pure_conductivity_W_per_m_K": 1.5, "conductivity_in_100_nm_grains_W_per_m_K": 1.2, "conductivity_by_axis_within_one_100_nm_grain_W_per_m_K": {"a": 1.2, "b": 1.2, "c": 1.2}, "frequency_below_which_heat_is_carried_in_100_nm_grains_cm-1": {"50%": 64, "90%": 243}, "percent_of_heat_by_the_lowest_three_branches_in_100_nm_grains": 46, "lattice_thermal_diffusivity_mm2_per_s": 0.74, "isochoric_heat_capacity_MJ_per_m3_K": 2.0, "heat_carriers": {"median_free_path_nm": 10, "median_speed_km_per_s": 2.4, "median_lifetime_ps": 4.2, "percent_of_heat_capacity_that_carries_half_the_heat": 0.72}, "frequency_below_which_heat_is_carried_cm-1": {"50%": 48, "90%": 197}, "percent_of_heat_by_frequency_cm-1": {"0 to 50": 51, "50 to 100": 26, "100 to 150": 10, "150 to 200": 3, "200 to 250": 2, "250 to 300": 1, "300 to 350": 1, "350 to 400": 1, "over 400": 5}, "percent_of_heat_by_branch": {"1": 18, "2": 28, "3": 11, "4": 5, "5": 6, "6": 3, "7 to 90": 30}, "modes_that_carry_the_most_heat": [{"branch": 2, "at": "q = (1/7, 0, 0)", "equivalent_wavevectors": 2, "frequency_cm-1": 24, "speed_km_per_s": 3.6, "lifetime_ps": 32, "percent_of_heat": 5.2}, {"branch": 2, "at": "q = (0, 0, 1/5)", "equivalent_wavevectors": 2, "frequency_cm-1": 19, "speed_km_per_s": 2.6, "lifetime_ps": 56, "percent_of_heat": 4.4}, {"branch": 2, "at": "q = (0, 1/7, 0)", "equivalent_wavevectors": 2, "frequency_cm-1": 22, "speed_km_per_s": 2.9, "lifetime_ps": 39, "percent_of_heat": 3.9}, {"branch": 1, "at": "q = (0, 1/7, 0)", "equivalent_wavevectors": 2, "frequency_cm-1": 18, "speed_km_per_s": 2.7, "lifetime_ps": 32, "percent_of_heat": 2.8}, {"branch": 1, "at": "q = (0, 0, 1/5)", "equivalent_wavevectors": 2, "frequency_cm-1": 18, "speed_km_per_s": 2.5, "lifetime_ps": 33, "percent_of_heat": 2.4}, {"branch": 2, "at": "q = (1/7, 0, 1/5)", "equivalent_wavevectors": 2, "frequency_cm-1": 30, "speed_km_per_s": 3.6, "lifetime_ps": 14, "percent_of_heat": 2.3}, {"branch": 2, "at": "q = (1/7, 1/7, 0)", "equivalent_wavevectors": 2, "frequency_cm-1": 29, "speed_km_per_s": 2.9, "lifetime_ps": 21, "percent_of_heat": 1.9}, {"branch": 1, "at": "q = (1/7, 0, 0)", "equivalent_wavevectors": 2, "frequency_cm-1": 23, "speed_km_per_s": 2.7, "lifetime_ps": 21, "percent_of_heat": 1.8}], "heat_capacity_weighted_anharmonic_linewidth_percent_of_frequency": 2.5, "cubic_forces_at_classical_thermal_displacements_percent_of_harmonic": 14, "four_phonon_percent_of_heat_carrying_phonons_scattering": 11, "tunnelling_percent_of_conductivity": 21}, "ground_state": {"method": "r²SCAN", "program": "dft", "energy_above_hull_meV_per_atom": 2, "magnetic_order": "none"}, "notes_on_the_results": {"notes": ["The direction of the lowest principal value lies 36° from a.", "The conductivity would be 11% higher without four-phonon scattering, and unchanged in the relaxation-time approximation.", "Our own correction for the longest sound waves, which phono3py's mesh samples poorly, gives 13% of the conductivity.", "The grains' walls are taken to scatter every phonon. The conductivity in grains includes 0.32 W/(m K) of tunnelling, which was calculated again with the walls' scattering added to the modes' widths. The values by axis within one grain include tunnelling.", "Tunnelling isn't calculated again for the mean values without four-phonon scattering and with one isotope of each element, but is held at 0.32 W/(m K).", "By the fitted force constants, the lowest optical mode at Γ is 47 cm⁻¹, moving the atoms mostly along b, with 86% of its kinetic energy on Ba; and the lowest mode of the waves that double the cell, at q = (0, 0, 1/2), is 35 cm⁻¹, with 34% of its kinetic energy on Sr (23% on Sr1 and 11% on Sr2), 29% on Ba, 23% on O and 14% on Si. Under 40 cm⁻¹ the fit can be off by tens of cm⁻¹, and can hide a weak instability. A mode can be low because its atoms are heavy, so these shares needn't show which atom is held most loosely.", "A separate calculation of its harmonic spectrum, by frozen waves, found no imaginary mode at its own wavevectors."]}, "run_times": {"this_property": ["Drawing of randomly displaced supercells: 6 s on 4 vCPUs (AMD EPYC).", "r²SCAN single point, 142 runs: from 7 s (120 atoms, 2 k-points) to 47 s (150 atoms, 6 k-points) on 16 vCPUs, summing to 36 min.", "r²SCAN single point, 4 runs (90 atoms, 2 k-points): 21 to 24 s each on 4 vCPUs (Intel Xeon), summing to 89 s.", "r²SCAN DFPT permittivity and Born charges with their ground state (30 atoms, 24 k-points, further k-points of its own for the field's response): 33 s on 16 vCPUs (AMD EPYC).", "phono3py and FourPhonon, phonon Boltzmann transport with three-phonon scattering and randomly sampled four-phonon processes, after a fit of force constants to given forces (30 atoms, 245 three-phonon q-points): 30 min on 32 vCPUs (AMD EPYC).", "Together these used 26 vCPU-hours."]}}